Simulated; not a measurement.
{"subject": "Diffusion of Cd along the Σ5 (310)[001] symmetric tilt boundary of Cu (fcc)", "series": ["Solutes and the host's own atoms diffusing along the Σ5 (310)[001] symmetric tilt boundary of Cu (fcc), in which the moving element changes", "Diffusion of Cd along grain boundaries of Cu (fcc), in which the boundary changes", "Diffusion of Cd along the Σ5 (310)[001] symmetric tilt boundary of metals, in which the host changes"], "method": "Plane-wave PAW r²SCAN, at a cutoff of 450 eV, with no spin–orbit coupling, zero-point energy, tunnelling or entropy. The periodic cell has 160 sites and one defect, 9.1 Å from its images. Its size is fixed, as are the atoms at its second boundary, 11.6 Å away. The perfect crystal's cell has 108 sites, and meshes that are about as dense. A learned potential proposed the defect's forms and the hops between them, some of several atoms at once, within about 4.5 Å of the boundary. An optimiser of ours then relaxed on r²SCAN's forces the forms that might be lowest, and the forms and saddles of the lowest routes, aiming at 0.03 eV/Å, on 4 k-points and with a Gaussian smearing of 0.25 eV. Those runs had no spin. It passed by those of the host's hops that the potential, corrected by the case's DFT results, put about 0.3 eV or more under their route's top. Hops in which atoms pass from site to site in a ring round the cell were left out. Each relaxed hop was traced from end to end, in steps that move no atom by more than about 1 Å, so a short one may have no points but its ends and its top. No frequencies were calculated. Each energy is a single point on 32 k-points, with a search for lower electronic states, extrapolated from a smearing of 0.15 eV. There the program solves a few k-points and interpolates to the rest, and the search's trials take a coarser mesh. The other methods are such single points on r²SCAN's deciding structures, on 32 k-points, scaled to their own volume of Cu: PBEsol (360 eV, lengths × 0.9964) and RPBE (360 eV, lengths × 1.0269). Lengths, charges and moments are r²SCAN's. A route is a chain of hops that carries Cd on without end, at least partly along the named direction, and its migration barrier is its highest point over that defect's lowest form. A guest and its vacancy or extra atom travel together, within about half the cell's width, so routes on which they part are left out. Each activation energy counts from the lowest state in its own cell, so where the boundary binds the mover it can have a higher one than the crystal and still carry more. An activation energy adds the cost of forming that defect from the lowest state of Cd in the same cell, with the host's atoms taken from or given to the perfect crystal.", "known_errors": "In random cases without a gap, a second search, twice as hard and on another potential, changed the easiest direction's value by 0.03 eV on average (2% of the mean value), and by over 0.1 eV in 4 of 32, and the other direction's by 0.02 eV on average (1% of the mean value), and by over 0.1 eV in 3 of 32. In tests, mostly of metals' grain boundaries, a new search in a cell of about twice the area changed the easiest direction's value by 0.15 eV on average (8% of the mean value), and by over 0.1 eV in 7 of 12, and the other direction's by 0.13 eV on average (6% of the mean value), and by over 0.1 eV in 3 of 11. One ordered boundary or interface at 0 K isn't a real one, which is more disordered and has many routes.", "lab_check": "This sort missed its lab check, of activation energies in metals. Differences between guests in one metal were off by 0.41 eV, or 148% of their measured size. Differences between metals' self-diffusion were off by 0.50 eV, or 54% of their measured size. Most guests' measurements are of the triple product, which includes segregation, and were compared with the route's top over the guest in the perfect crystal. The median of three of our higher-energy boundaries stood for a polycrystal. Each was taken in its easiest direction, though a real polycrystal needs the harder ones too.", "clean_boundary": {"method": "r²SCAN", "crystal": "fcc", "sigma": 5, "disorientation_deg": 36.87, "energy_J_m2": 0.972, "excess_volume_A": 0.33, "work_of_separation_J_m2": 2.82, "roomiest_hole_radius_A": 2.03, "roomiest_hole_radius_in_the_bulk_A": 1.79, "repeat_in_coincidence_cells": 1, "found_by": "A search of 1,189 trials on interatomic potentials, ranked by the learned PET-MAD, varied the grains' slide, the boundary's number of atoms and its repeat, at the crystal's composition. r²SCAN relaxed the lowest candidates, and this is the lowest of those that ended soundly, or the simplest that ties with it."}, "doubts": ["Some of these results are doubtful; see the notes after them."], "in_the_perfect_crystal": [{"defect": "Cd on a site", "searched": {"PET-MAD": {"starts": 5, "forms": 1}, "r²SCAN": {"forms": 1}}, "forms": [{"form": "A", "Cd": {"neighbours_A": {"Cu": [2.61, 2.61, 2.61, 2.61, 2.61, 2.61, 2.61, 2.61, 2.61, 2.61, 2.61, 2.61]}, "next_atom_beyond_those_A": 3.58, "Voronoi_volume_A3": 12.6, "from_the_nearest_Cu_site_A": 0.0, "Bader_charge_e": 0.19}, "over_the_lowest_form_eV": {"r²SCAN": 0.0}}], "lowest_form_over_the_lowest_state_of_Cd_here_eV": {"r²SCAN": 0.0, "PBEsol": 0.0, "RPBE": 0.0}}, {"defect": "Cd in place of Cu, with one Cu vacancy", "searched": {"PET-MAD": {"starts": 20, "forms": 5, "paths": 9}, "r²SCAN": {"forms": 2, "paths": 2, "further_tops_looked_at": 1}}, "forms": [{"form": "A", "Cd": {"neighbours_A": {"Cu": [2.56, 2.56, 2.56, 2.56, 2.6, 2.6, 2.68, 2.68, 2.68, 2.68, 2.75]}, "next_atom_beyond_those_A": 3.38, "Voronoi_volume_A3": 14.0, "from_the_nearest_Cu_site_A": 0.21, "Bader_charge_e": 0.22}, "emptiest_Cu_site_before_it_was_emptied": {"neighbours_A": {"Cu": [2.53, 2.53, 2.53, 2.53, 2.53, 2.53, 2.53, 2.53, 2.53, 2.53, 2.53, 2.53]}, "next_atom_beyond_those_A": 3.58, "Voronoi_volume_A3": 11.4}, "nearest_atom_to_that_site_now_A": 2.32, "Cd_to_that_A": 2.32, "over_the_lowest_form_eV": {"r²SCAN": 0.0}}, {"form": "B", "Cd": {"neighbours_A": {"Cu": [2.6, 2.6, 2.61, 2.61, 2.61, 2.61, 2.61, 2.61, 2.62, 2.62, 2.62, 2.62]}, "next_atom_beyond_those_A": 3.56, "Voronoi_volume_A3": 12.6, "from_the_nearest_Cu_site_A": 0.02, "Bader_charge_e": 0.19}, "emptiest_Cu_site_before_it_was_emptied": {"neighbours_A": {"Cu": [2.53, 2.53, 2.53, 2.53, 2.53, 2.53, 2.53, 2.53, 2.53, 2.53, 2.53, 2.53]}, "next_atom_beyond_those_A": 3.58, "Voronoi_volume_A3": 11.4}, "nearest_atom_to_that_site_now_A": 2.44, "Cd_to_that_A": 4.36, "over_the_lowest_form_eV": {"r²SCAN": 0.24}}], "lowest_form_over_the_lowest_state_of_Cd_here_eV": {"r²SCAN": 0.91, "PBEsol": 1.01, "RPBE": 0.79}, "main_hops": [{"hop": 1, "between_forms": ["A", "A"], "atoms_that_move_A": [["Cd", 2.11]], "Cd_at_the_top": {"neighbours_A": {"Cu": [2.46, 2.46, 2.46, 2.46, 2.78, 2.78, 2.78, 2.78]}, "next_atom_beyond_those_A": 3.31, "Voronoi_volume_A3": 15.5, "Bader_charge_e": 0.3}, "top_over_its_two_ends_eV": {"r²SCAN": [0.44, 0.44]}, "top_over_the_lowest_form_eV": {"r²SCAN": 0.44}}, {"hop": 2, "between_forms": ["A", "B"], "atoms_that_move_A": [["Cu", 2.42]], "Cu_at_the_top": {"neighbours_A": {"Cu": [2.34, 2.34, 2.34, 2.35]}, "next_atom_beyond_those_A": 2.72, "Voronoi_volume_A3": 14.5, "Bader_charge_e": 0.07}, "top_over_its_two_ends_eV": {"r²SCAN": [0.81, 0.57]}, "top_over_the_lowest_form_eV": {"r²SCAN": 0.81}}], "lowest_route_in_any_direction": {"hops_in_a_repeat": 7, "repeat_A": 2.53, "highest_hop": 2, "migration_barrier_eV": {"r²SCAN": 0.81, "PBEsol": 0.82, "RPBE": 0.7}}}, {"defect": "Cd as an interstitial, or on a site beside an interstitial Cu atom", "not_calculated": "The learned potential put this defect's forms, and any routes that it found, over 1 eV above another's."}], "at_the_boundary": [{"defect": "Cd on a site", "searched": {"PET-MAD": {"starts": 25, "forms": 9}, "r²SCAN": {"forms": 1}}, "forms": [{"form": "A", "Cd": {"height_A": 0.0, "neighbours_A": {"Cu": [2.68, 2.68, 2.7, 2.7, 2.7, 2.71, 2.87, 2.87, 2.87, 2.87, 2.9, 2.9, 2.9, 2.9]}, "next_atom_beyond_those_A": 3.55, "Voronoi_volume_A3": 15.1, "from_the_nearest_Cu_site_A": 0.05, "Bader_charge_e": 0.34}, "over_the_lowest_form_eV": {"r²SCAN": 0.0}}], "lowest_form_over_the_lowest_state_of_Cd_here_eV": {"r²SCAN": 0.0, "PBEsol": 0.0, "RPBE": 0.0}}, {"defect": "Cd in place of Cu, with one Cu vacancy", "searched": {"PET-MAD": {"starts": 202, "forms": 162, "paths": 320}, "r²SCAN": {"forms": 20, "paths": 20, "further_tops_looked_at": 8}}, "forms": [{"form": "A", "Cd": {"height_A": 0.01, "neighbours_A": {"Cu": [2.65, 2.65, 2.69, 2.86, 2.86, 2.86, 2.87, 2.98, 2.99, 3.18, 3.18, 3.2, 3.2]}, "next_atom_beyond_those_A": 3.44, "Voronoi_volume_A3": 17.1, "from_the_nearest_Cu_site_A": 1.14, "Bader_charge_e": 0.33}, "emptiest_Cu_site_before_it_was_emptied": {"height_A": 1.15, "neighbours_A": {"Cu": [2.29, 2.42, 2.44, 2.44, 2.44, 2.51, 2.52, 2.52, 2.65, 2.65]}, "next_atom_beyond_those_A": 3.43, "Voronoi_volume_A3": 11.9}, "nearest_atom_to_that_site_now_A": 1.16, "Cd_to_that_A": 1.16, "over_the_lowest_form_eV": {"r²SCAN": 0.0}}, {"form": "B", "Cd": {"height_A": 1.7, "neighbours_A": {"Cu": [2.53, 2.53, 2.54, 2.73, 2.73, 2.77, 2.82, 2.82, 2.92, 2.93, 3.04, 3.13, 3.24]}, "next_atom_beyond_those_A": 3.61, "Voronoi_volume_A3": 15.5, "from_the_nearest_Cu_site_A": 0.64, "Bader_charge_e": 0.25}, "emptiest_Cu_site_before_it_was_emptied": {"height_A": 1.15, "neighbours_A": {"Cu": [2.29, 2.42, 2.44, 2.44, 2.44, 2.51, 2.52, 2.52, 2.65, 2.65]}, "next_atom_beyond_those_A": 3.43, "Voronoi_volume_A3": 11.9}, "nearest_atom_to_that_site_now_A": 1.81, "Cd_to_that_A": 1.81, "over_the_lowest_form_eV": {"r²SCAN": 0.58}}, {"form": "C", "Cd": {"height_A": 2.32, "neighbours_A": {"Cu": [2.49, 2.53, 2.58, 2.59, 2.68, 2.7, 2.73, 2.8, 2.8, 2.87, 2.91]}, "next_atom_beyond_those_A": 3.3, "Voronoi_volume_A3": 14.8, "from_the_nearest_Cu_site_A": 0.45, "Bader_charge_e": 0.23}, "emptiest_Cu_site_before_it_was_emptied": {"height_A": 1.15, "neighbours_A": {"Cu": [2.29, 2.42, 2.44, 2.44, 2.44, 2.51, 2.52, 2.52, 2.65, 2.65]}, "next_atom_beyond_those_A": 3.43, "Voronoi_volume_A3": 11.9}, "nearest_atom_to_that_site_now_A": 1.97, "Cd_to_that_A": 2.02, "over_the_lowest_form_eV": {"r²SCAN": 0.8}}, {"form": "D", "Cd": {"height_A": 1.75, "neighbours_A": {"Cu": [2.62, 2.71, 2.71, 2.82, 2.85, 2.92, 2.93, 2.93, 2.97, 3.02, 3.04, 3.05, 3.29]}, "next_atom_beyond_those_A": 3.53, "Voronoi_volume_A3": 17.6, "from_the_nearest_Cu_site_A": 1.32, "Bader_charge_e": 0.35}, "emptiest_Cu_site_before_it_was_emptied": {"height_A": 2.71, "neighbours_A": {"Cu": [2.44, 2.44, 2.5, 2.51, 2.51, 2.52, 2.52, 2.54, 2.56, 2.56, 2.56, 2.89]}, "next_atom_beyond_those_A": 3.55, "Voronoi_volume_A3": 11.6}, "nearest_atom_to_that_site_now_A": 1.62, "Cd_to_that_A": 1.62, "host_atoms_well_off_their_sites": 1, "over_the_lowest_form_eV": {"r²SCAN": 0.96}}, {"form": "E", "Cd": {"height_A": 1.4, "neighbours_A": {"Cu": [2.65, 2.71, 2.77, 2.8, 2.8, 2.82, 2.82, 2.87, 2.9, 2.97, 3.13, 3.2]}, "next_atom_beyond_those_A": 3.38, "Voronoi_volume_A3": 16.7, "from_the_nearest_Cu_site_A": 1.43, "Bader_charge_e": 0.31}, "emptiest_Cu_site_before_it_was_emptied": {"height_A": 1.15, "neighbours_A": {"Cu": [2.29, 2.42, 2.44, 2.44, 2.44, 2.51, 2.52, 2.52, 2.65, 2.65]}, "next_atom_beyond_those_A": 3.43, "Voronoi_volume_A3": 11.9}, "nearest_atom_to_that_site_now_A": 1.62, "Cd_to_that_A": 1.62, "host_atoms_well_off_their_sites": 3, "over_the_lowest_form_eV": {"r²SCAN": 1.06}}, {"form": "F", "Cd": {"height_A": 1.47, "neighbours_A": {"Cu": [2.49, 2.57, 2.62, 2.63, 2.64, 2.66, 2.7, 2.76, 2.78, 2.86, 2.99]}, "next_atom_beyond_those_A": 3.34, "Voronoi_volume_A3": 15.0, "from_the_nearest_Cu_site_A": 0.21, "Bader_charge_e": 0.26}, "emptiest_Cu_site_before_it_was_emptied": {"height_A": 2.1, "neighbours_A": {"Cu": [2.41, 2.42, 2.51, 2.51, 2.53, 2.53, 2.55, 2.55, 2.55, 2.55, 2.83, 2.83]}, "next_atom_beyond_those_A": 3.56, "Voronoi_volume_A3": 11.8}, "nearest_atom_to_that_site_now_A": 2.0, "Cd_to_that_A": 2.36, "over_the_lowest_form_eV": {"r²SCAN": 1.06}}, {"form": "G", "Cd": {"height_A": 1.97, "neighbours_A": {"Cu": [2.47, 2.57, 2.58, 2.6, 2.64, 2.65, 2.74, 2.75, 2.76, 2.82, 2.96]}, "next_atom_beyond_those_A": 3.31, "Voronoi_volume_A3": 14.7, "from_the_nearest_Cu_site_A": 0.25, "Bader_charge_e": 0.22}, "emptiest_Cu_site_before_it_was_emptied": {"height_A": 1.56, "neighbours_A": {"Cu": [2.43, 2.43, 2.52, 2.52, 2.53, 2.53, 2.53, 2.55, 2.55, 2.56, 2.82, 3.13]}, "next_atom_beyond_those_A": 3.55, "Voronoi_volume_A3": 12.2}, "nearest_atom_to_that_site_now_A": 2.22, "Cd_to_that_A": 2.32, "over_the_lowest_form_eV": {"r²SCAN": 1.16}}, {"form": "H", "Cd": {"height_A": 2.42, "neighbours_A": {"Cu": [2.5, 2.55, 2.57, 2.61, 2.63, 2.69, 2.72, 2.8, 2.83, 2.9, 2.97, 3.12]}, "next_atom_beyond_those_A": 3.39, "Voronoi_volume_A3": 14.9, "from_the_nearest_Cu_site_A": 0.47, "Bader_charge_e": 0.24}, "emptiest_Cu_site_before_it_was_emptied": {"height_A": 2.1, "neighbours_A": {"Cu": [2.41, 2.42, 2.51, 2.51, 2.53, 2.53, 2.55, 2.55, 2.55, 2.55, 2.83, 2.83]}, "next_atom_beyond_those_A": 3.56, "Voronoi_volume_A3": 11.8}, "nearest_atom_to_that_site_now_A": 2.1, "Cd_to_that_A": 2.1, "over_the_lowest_form_eV": {"r²SCAN": 1.2}}], "main_hops": [{"hop": 1, "between_forms": ["E", "C"], "atoms_that_move_A": [["Cu", 1.55], ["Cu", 1.42], ["Cu", 1.31], ["Cd", 1.24]], "Cd_at_the_top": {"height_A": 2.03, "neighbours_A": {"Cu": [2.56, 2.59, 2.61, 2.7, 2.72, 2.75, 2.87, 2.88, 3.03, 3.07, 3.18]}, "next_atom_beyond_those_A": 3.22, "Voronoi_volume_A3": 16.1, "Bader_charge_e": 0.29}, "top_over_its_two_ends_eV": {"r²SCAN": [0.18, 0.44]}, "top_over_the_lowest_form_eV": {"r²SCAN": 1.24}}, {"hop": 2, "between_forms": ["one that isn't listed", "G"], "atoms_that_move_A": [["Cu", 2.3]], "Cu_at_the_top": {"height_A": 1.1, "neighbours_A": {"Cu": [2.34, 2.34, 2.4, 2.41, 2.57, 2.73, 2.75, 2.77]}, "next_atom_beyond_those_A": 3.01, "Voronoi_volume_A3": 14.3, "Bader_charge_e": 0.02}, "top_over_the_lowest_form_eV": {"r²SCAN": 1.32}}, {"hop": 3, "between_forms": ["B", "G"], "atoms_that_move_A": [["Cu", 2.43], ["Cu", 2.33], ["Cu", 2.21]], "Cu_at_the_top": {"height_A": 1.14, "neighbours_A": {"Cu": [2.3, 2.41, 2.45, 2.46, 2.5, 2.53, 2.54, 2.79, 2.83], "Cd": [2.58]}, "next_atom_beyond_those_A": 3.4, "Voronoi_volume_A3": 12.6, "Bader_charge_e": -0.05}, "top_over_its_two_ends_eV": {"r²SCAN": [0.75, 0.17]}, "top_over_the_lowest_form_eV": {"r²SCAN": 1.33}}, {"hop": 4, "between_forms": ["C", "H"], "atoms_that_move_A": [["Cu", 2.48]], "Cu_at_the_top": {"height_A": 1.12, "neighbours_A": {"Cu": [2.34, 2.35, 2.36, 2.54, 2.64, 2.87, 2.92], "Cd": [2.49]}, "next_atom_beyond_those_A": 3.23, "Voronoi_volume_A3": 14.5, "Bader_charge_e": -0.01}, "top_over_its_two_ends_eV": {"r²SCAN": [0.53, 0.14]}, "top_over_the_lowest_form_eV": {"r²SCAN": 1.34}}, {"hop": 5, "between_forms": ["one that isn't listed", "one that isn't listed"], "atoms_that_move_A": [["Cu", 1.96]], "Cu_at_the_top": {"height_A": 1.88, "neighbours_A": {"Cu": [2.33, 2.4, 2.42, 2.48, 2.59, 2.77, 2.9, 2.92], "Cd": [2.86]}, "next_atom_beyond_those_A": 3.14, "Voronoi_volume_A3": 14.5, "Bader_charge_e": 0.03}, "top_over_the_lowest_form_eV": {"r²SCAN": 1.34}}, {"hop": 6, "between_forms": ["F", "G"], "atoms_that_move_A": [["Cd", 2.15]], "Cd_at_the_top": {"height_A": 1.72, "neighbours_A": {"Cu": [2.42, 2.49, 2.6, 2.61, 2.65, 2.75, 2.83, 2.94, 2.94, 2.97]}, "next_atom_beyond_those_A": 3.26, "Voronoi_volume_A3": 15.8, "Bader_charge_e": 0.27}, "top_over_its_two_ends_eV": {"r²SCAN": [0.28, 0.18]}, "top_over_the_lowest_form_eV": {"r²SCAN": 1.34}}, {"hop": 7, "between_forms": ["one that isn't listed", "one that isn't listed"], "atoms_that_move_A": [["Cu", 1.79]], "Cu_at_the_top": {"height_A": 2.01, "neighbours_A": {"Cu": [2.32, 2.42, 2.43, 2.53, 2.59, 2.73, 2.88], "Cd": [2.65]}, "next_atom_beyond_those_A": 3.02, "Voronoi_volume_A3": 14.2, "Bader_charge_e": 0.03}, "top_over_the_lowest_form_eV": {"r²SCAN": 1.38}}, {"hop": 8, "between_forms": ["D", "B"], "atoms_that_move_A": [["Cu", 2.38], ["Cu", 2.24], ["Cu", 1.85], ["Cd", 0.87]], "Cd_at_the_top": {"height_A": 1.66, "neighbours_A": {"Cu": [2.56, 2.58, 2.68, 2.68, 2.73, 2.78, 2.82, 2.85, 2.87, 2.9, 2.92, 3.04, 3.05]}, "next_atom_beyond_those_A": 3.35, "Voronoi_volume_A3": 15.1, "Bader_charge_e": 0.25}, "top_over_its_two_ends_eV": {"r²SCAN": [0.44, 0.82]}, "top_over_the_lowest_form_eV": {"r²SCAN": 1.4}}], "lowest_route_along_[001]": {"highest_hop": 5, "migration_barrier_eV": {"r²SCAN": 1.34, "PBEsol": 1.39, "RPBE": 1.19}}, "lowest_route_along_[1-30]": {"highest_hop": 8, "migration_barrier_eV": {"r²SCAN": 1.4, "PBEsol": 1.41, "RPBE": 1.22}}}, {"defect": "Cd as an interstitial, or on a site beside an interstitial Cu atom", "searched": {"PET-MAD": {"starts": 133, "forms": 61, "paths": 725}, "r²SCAN": {"forms": 12, "paths": 10, "further_tops_looked_at": 25}}, "forms": [{"form": "A", "Cd": {"height_A": 0.0, "neighbours_A": {"Cu": [2.7, 2.7, 2.7, 2.71, 2.71, 2.71, 2.88, 2.88, 2.91, 2.92, 2.92, 2.92, 2.92, 2.93]}, "next_atom_beyond_those_A": 3.5, "Voronoi_volume_A3": 15.3, "from_the_nearest_Cu_site_A": 0.08, "Bader_charge_e": 0.36}, "Cu_atom_farthest_off_a_site": {"height_A": 0.02, "neighbours_A": {"Cu": [2.3, 2.3, 2.31, 2.36, 2.36, 2.36, 2.36, 2.52, 2.52, 2.75, 2.8]}, "next_atom_beyond_those_A": 3.8, "Voronoi_volume_A3": 10.3, "from_the_nearest_Cu_site_A": 1.93}, "Cd_to_that_A": 3.8, "host_atoms_well_off_their_sites": 1, "over_the_lowest_form_eV": {"r²SCAN": 0.0}}, {"form": "B", "Cd": {"height_A": 1.21, "neighbours_A": {"Cu": [2.59, 2.63, 2.66, 2.69, 2.73, 2.74, 2.77, 2.81, 2.84, 2.84, 2.99, 3.03, 3.05, 3.23]}, "next_atom_beyond_those_A": 3.27, "Voronoi_volume_A3": 15.0, "from_the_nearest_Cu_site_A": 0.48, "Bader_charge_e": 0.32}, "Cu_atom_farthest_off_a_site": {"height_A": 1.69, "neighbours_A": {"Cu": [2.32, 2.38, 2.39, 2.4, 2.43, 2.45, 2.56, 2.61, 2.64, 2.69]}, "next_atom_beyond_those_A": 3.03, "Voronoi_volume_A3": 11.8, "from_the_nearest_Cu_site_A": 1.38}, "Cd_to_that_A": 4.41, "host_atoms_well_off_their_sites": 4, "over_the_lowest_form_eV": {"r²SCAN": 0.64}}, {"form": "C", "Cd": {"height_A": 1.05, "neighbours_A": {"Cu": [2.45, 2.47, 2.51, 2.53, 2.57, 2.6, 2.71, 2.73, 2.74, 2.97]}, "next_atom_beyond_those_A": 3.1, "Voronoi_volume_A3": 13.8, "from_the_nearest_Cu_site_A": 0.48, "Bader_charge_e": 0.21}, "Cu_atom_farthest_off_a_site": {"height_A": 0.03, "neighbours_A": {"Cu": [2.3, 2.31, 2.33, 2.34, 2.35, 2.36, 2.48, 2.54, 2.76, 2.92], "Cd": [2.51]}, "next_atom_beyond_those_A": 3.75, "Voronoi_volume_A3": 10.6, "from_the_nearest_Cu_site_A": 1.98}, "Cd_to_that_A": 2.51, "host_atoms_well_off_their_sites": 1, "over_the_lowest_form_eV": {"r²SCAN": 0.98}}, {"form": "D", "Cd": {"height_A": 1.74, "neighbours_A": {"Cu": [2.45, 2.48, 2.53, 2.59, 2.6, 2.64, 2.65, 2.68, 2.72, 2.94]}, "next_atom_beyond_those_A": 3.18, "Voronoi_volume_A3": 13.9, "from_the_nearest_Cu_site_A": 1.29, "Bader_charge_e": 0.2}, "Cu_atom_farthest_off_a_site": {"height_A": 0.55, "neighbours_A": {"Cu": [2.36, 2.42, 2.43, 2.49, 2.5, 2.52, 2.58, 2.58, 2.58], "Cd": [2.59]}, "next_atom_beyond_those_A": 3.19, "Voronoi_volume_A3": 12.3, "from_the_nearest_Cu_site_A": 1.4}, "Cd_to_that_A": 2.59, "host_atoms_well_off_their_sites": 3, "over_the_lowest_form_eV": {"r²SCAN": 1.34}}, {"form": "E", "Cd": {"height_A": 1.67, "neighbours_A": {"Cu": [2.48, 2.49, 2.58, 2.59, 2.59, 2.59, 2.6, 2.7, 2.87, 2.99]}, "next_atom_beyond_those_A": 3.27, "Voronoi_volume_A3": 14.2, "from_the_nearest_Cu_site_A": 1.28, "Bader_charge_e": 0.22}, "Cu_atom_farthest_off_a_site": {"height_A": 0.46, "neighbours_A": {"Cu": [2.33, 2.42, 2.42, 2.43, 2.45, 2.45, 2.51, 2.55, 2.6], "Cd": [2.6]}, "next_atom_beyond_those_A": 3.29, "Voronoi_volume_A3": 11.7, "from_the_nearest_Cu_site_A": 1.55}, "Cd_to_that_A": 2.6, "host_atoms_well_off_their_sites": 2, "over_the_lowest_form_eV": {"r²SCAN": 1.43}}], "main_hops": [{"hop": 1, "between_forms": ["one that isn't listed", "D"], "atoms_that_move_A": [["Cu", 1.95], ["Cd", 1.65], ["Cu", 1.63], ["Cu", 0.94], ["Cu", 0.83], ["Cu", 0.8]], "Cd_at_the_top": {"height_A": 1.85, "neighbours_A": {"Cu": [2.49, 2.51, 2.51, 2.57, 2.61, 2.68, 2.68, 2.73, 2.79, 2.99, 3.09]}, "next_atom_beyond_those_A": 3.31, "Voronoi_volume_A3": 14.1, "Bader_charge_e": 0.22}, "top_over_the_lowest_form_eV": {"r²SCAN": 1.44}}, {"hop": 2, "between_forms": ["one that isn't listed", "E"], "atoms_that_move_A": [["Cu", 1.3], ["Cd", 1.16], ["Cu", 0.81]], "Cd_at_the_top": {"height_A": 1.65, "neighbours_A": {"Cu": [2.48, 2.5, 2.53, 2.54, 2.57, 2.61, 2.66, 2.68, 2.73]}, "next_atom_beyond_those_A": 3.04, "Voronoi_volume_A3": 13.8, "Bader_charge_e": 0.21}, "top_over_the_lowest_form_eV": {"r²SCAN": 1.45}}, {"hop": 3, "between_forms": ["C", "B"], "atoms_that_move_A": [["Cu", 2.35], ["Cu", 2.31], ["Cu", 2.29], ["Cd", 2.1], ["Cu", 1.52], ["Cu", 1.24], ["Cu", 1.07]], "Cd_at_the_top": {"height_A": 0.96, "neighbours_A": {"Cu": [2.51, 2.54, 2.58, 2.63, 2.69, 2.7, 2.72, 2.78, 2.8, 2.96, 2.99, 3.14]}, "next_atom_beyond_those_A": 3.27, "Voronoi_volume_A3": 14.5, "Bader_charge_e": 0.26}, "top_over_its_two_ends_eV": {"r²SCAN": [0.49, 0.83]}, "top_over_the_lowest_form_eV": {"r²SCAN": 1.47}}, {"hop": 4, "between_forms": ["D", "E"], "atoms_that_move_A": [["Cu", 1.14]], "Cu_at_the_top": {"height_A": 1.31, "neighbours_A": {"Cu": [2.35, 2.38, 2.39, 2.41, 2.42, 2.54, 2.55, 2.71, 2.87]}, "next_atom_beyond_those_A": 3.02, "Voronoi_volume_A3": 12.5, "Bader_charge_e": 0.02}, "top_over_its_two_ends_eV": {"r²SCAN": [0.13, 0.04]}, "top_over_the_lowest_form_eV": {"r²SCAN": 1.47}}], "lowest_route_along_[001]": {"hops_in_a_repeat": 11, "repeat_A": {"[001]": 3.58, "[1-30]": 0.0}, "highest_hop": 3, "migration_barrier_eV": {"r²SCAN": 1.47, "PBEsol": 1.47, "RPBE": 1.26}}, "lowest_route_along_[1-30]": {"hops_in_a_repeat": 7, "repeat_A": {"[001]": 0.0, "[1-30]": 5.65}, "highest_hop": 4, "migration_barrier_eV": {"r²SCAN": 1.47, "PBEsol": 1.48, "RPBE": 1.26}}}], "result": {"in the perfect crystal": {"carried_in_r²SCAN_by": "Cd in place of Cu, with one Cu vacancy", "activation_energy_eV": {"r²SCAN": 1.72, "PBEsol": 1.83, "RPBE": 1.49}}, "along [001]": {"carried_in_r²SCAN_by": "Cd as an interstitial, or on a site beside an interstitial Cu atom", "activation_energy_eV": {"r²SCAN": 1.71, "PBEsol": 1.72, "RPBE": 1.48}}, "along [1-30]": {"carried_in_r²SCAN_by": "Cd as an interstitial, or on a site beside an interstitial Cu atom", "activation_energy_eV": {"r²SCAN": 1.72, "PBEsol": 1.73, "RPBE": 1.49}}, "segregation_energy_eV_negative_if_bound": {"r²SCAN": -1.02, "PBEsol": -1.01, "RPBE": -0.88}, "easiest_top_over_the_lowest_state_in_the_perfect_crystal_eV": {"r²SCAN": 0.69, "PBEsol": 0.71, "RPBE": 0.6}, "easiest_direction_less_the_perfect_crystal_eV": {"r²SCAN": -0.01, "PBEsol": -0.11, "RPBE": -0.01}, "agreement": "In PBEsol the activation energy is lower along the boundary. In r²SCAN and RPBE the difference is within 0.05 eV of zero. They span 0.10 eV, or 91% of the largest.", "with_the_segregation_energy_counted": {"about": "That difference plus the segregation energy is the change in the activation energy of the flux of Cd, while it's dilute and in equilibrium with the perfect crystal. A strongly bound one soon fills its sites, and then gains less.", "easiest_direction_less_the_perfect_crystal_eV": {"r²SCAN": -1.03, "PBEsol": -1.13, "RPBE": -0.88}, "agreement": "The methods agree on the sign. In r²SCAN, PBEsol and RPBE that flux has a lower activation energy along the boundary. They span 0.25 eV, or 22% of the largest."}, "log10_rates": {"about": "The common logarithm of (kT/h) exp(−E/kT), per second, with that activation energy as E. The prefactor is assumed, and entropies and correlation are left out, so it may be off by a few powers of ten.", "at_100_C": {"easiest direction": {"r²SCAN": -10.2, "PBEsol": -10.3, "RPBE": -7.1, "spread": 3.2}, "perfect crystal": {"r²SCAN": -10.3, "PBEsol": -11.8, "RPBE": -7.2, "spread": 4.6}}, "at_400_C": {"easiest direction": {"r²SCAN": 0.3, "PBEsol": 0.3, "RPBE": 2.1, "spread": 1.8}, "perfect crystal": {"r²SCAN": 0.3, "PBEsol": -0.6, "RPBE": 2.0, "spread": 2.6}}}}, "structures": {"of": "Cd as an interstitial, or on a site beside an interstitial Cu atom, at the boundary, relaxed in r²SCAN", "cell_A": [[7.1513, 5.6536, 0.0], [-7.1513, 5.6536, 0.0], [0.0, 0.0, 23.2678]], "boundary_at_z_A": 11.63, "symbols": "Cu Cu Cu Cu Cu Cu Cu Cu Cu Cu Cu Cu Cu Cu Cu Cu Cu Cu Cu Cu Cu Cu Cu Cu Cu Cu Cu Cu Cu Cu Cu Cu Cu Cu Cu Cu Cu Cu Cu Cu Cu Cu Cu Cu Cu Cu Cu Cu Cu Cu Cu Cu Cu Cu Cu Cu Cu Cu Cu Cu Cu Cu Cu Cu Cu Cu Cu Cu Cu Cu Cu Cu Cu Cu Cu Cu Cu Cu Cu Cu Cu Cu Cu Cu Cu Cu Cu Cu Cu Cu Cu Cu Cu Cu Cu Cu Cu Cu Cu Cu Cu Cu Cu Cu Cu Cu Cu Cu Cu Cu Cu Cu Cu Cu Cu Cu Cu Cu Cu Cu Cu Cu Cu Cu Cu Cu Cu Cu Cu Cu Cu Cu Cu Cu Cu Cu Cu Cu Cu Cu Cu Cu Cu Cu Cu Cu Cu Cu Cu Cu Cu Cu Cu Cu Cu Cu Cu Cu Cu Cu Cd", "lowest_form_A": [[-0.89, 10.37, 0.0], [-2.68, 6.55, 0.0], [-2.68, 8.78, 1.15], [-0.89, 7.06, 1.56], [-0.89, 7.06, 21.7], [-2.68, 8.78, 22.12], [2.68, 4.71, 0.0], [0.89, 0.9, 0.0], [0.89, 3.13, 1.15], [2.68, 1.4, 1.56], [2.68, 1.4, 21.7], [0.89, 3.13, 22.12], [2.68, 10.37, 0.0], [0.89, 6.55, 0.0], [0.89, 8.78, 1.15], [2.68, 7.06, 1.56], [2.68, 7.06, 21.7], [0.89, 8.78, 22.12], [6.26, 10.37, 0.0], [4.47, 6.55, 0.0], [4.47, 8.78, 1.15], [6.26, 7.06, 1.56], [6.26, 7.06, 21.7], [4.47, 8.78, 22.12], [-2.68, 11.01, 2.09], [-0.89, 9.35, 2.7], [-2.68, 7.6, 3.28], [-0.89, 5.92, 3.81], [-2.68, 9.89, 4.36], [-0.88, 8.18, 4.95], [-2.67, 6.48, 5.51], [-0.89, 10.45, 6.05], [-2.68, 8.75, 6.6], [-0.86, 7.04, 7.22], [-2.69, 11.0, 7.74], [-0.9, 9.32, 8.3], [-2.69, 7.58, 8.79], [-0.89, 5.89, 9.51], [-2.66, 9.92, 9.99], [-1.09, 8.09, 10.45], [-2.75, 6.49, 11.63], [-0.89, 10.3, 11.63], [-1.11, 8.1, 12.82], [-2.67, 9.93, 13.28], [-0.88, 5.9, 13.75], [-2.69, 7.58, 14.48], [-0.9, 9.33, 14.97], [-2.69, 11.01, 15.53], [-0.85, 7.05, 16.04], [-2.68, 8.76, 16.66], [-0.89, 10.45, 17.21], [-2.67, 6.49, 17.75], [-0.88, 8.19, 18.31], [-2.68, 9.89, 18.9], [-0.89, 5.93, 19.46], [-2.68, 7.61, 19.99], [-0.89, 9.35, 20.57], [-2.68, 11.01, 21.18], [0.89, 5.36, 2.09], [2.68, 3.7, 2.69], [0.89, 1.95, 3.27], [2.69, 0.27, 3.81], [0.89, 4.23, 4.36], [2.68, 2.54, 4.94], [0.9, 0.84, 5.48], [2.67, 4.79, 6.06], [0.9, 3.09, 6.62], [2.67, 1.39, 7.18], [0.9, 5.35, 7.8], [2.68, 3.66, 8.3], [0.9, 1.94, 8.9], [2.72, 0.29, 9.48], [0.9, 4.16, 10.09], [2.81, 2.52, 10.45], [0.9, -1.29, 13.4], [2.77, 4.68, 11.63], [2.82, 2.53, 12.81], [0.9, 4.17, 13.16], [2.73, 0.3, 13.79], [0.9, 1.95, 14.36], [2.67, 3.67, 14.96], [0.9, 5.36, 15.46], [2.67, 1.4, 16.09], [0.9, 3.1, 16.64], [2.67, 4.8, 17.2], [0.9, 0.84, 17.79], [2.68, 2.54, 18.33], [0.9, 4.24, 18.9], [2.69, 0.28, 19.46], [0.9, 1.96, 20.0], [2.68, 3.7, 20.58], [0.89, 5.36, 21.18], [0.89, 11.01, 2.09], [2.68, 9.35, 2.7], [0.89, 7.6, 3.28], [2.68, 5.92, 3.81], [0.9, 9.88, 4.37], [2.67, 8.18, 4.95], [0.9, 6.48, 5.52], [2.69, 10.45, 6.05], [0.9, 8.74, 6.65], [2.65, 7.04, 7.22], [0.9, 11.04, 7.71], [2.7, 9.32, 8.29], [0.9, 7.6, 9.01], [2.68, 5.89, 9.51], [0.9, 9.99, 9.87], [2.88, 8.09, 10.45], [0.9, 6.22, 11.58], [2.68, 10.3, 11.63], [2.9, 8.1, 12.82], [0.9, 8.52, 11.65], [2.68, 5.9, 13.75], [0.9, 7.62, 14.25], [2.7, 9.33, 14.97], [0.9, 11.05, 15.56], [2.65, 7.05, 16.04], [0.9, 8.75, 16.61], [2.69, 10.45, 17.21], [0.9, 6.48, 17.75], [2.67, 8.19, 18.31], [0.9, 9.89, 18.89], [2.68, 5.93, 19.46], [0.9, 7.6, 19.99], [2.68, 9.35, 20.57], [0.9, 11.01, 21.17], [4.47, 11.01, 2.09], [6.26, 9.35, 2.69], [4.46, 7.6, 3.28], [6.25, 5.93, 3.81], [4.47, 9.89, 4.36], [6.26, 8.19, 4.94], [4.46, 6.48, 5.51], [6.27, 10.45, 6.06], [4.47, 8.75, 6.6], [6.28, 7.05, 7.18], [4.49, 11.0, 7.74], [6.27, 9.32, 8.3], [4.49, 7.58, 8.79], [6.22, 5.94, 9.48], [4.46, 9.92, 9.99], [6.13, 8.17, 10.45], [4.55, 6.49, 11.63], [6.17, 10.34, 11.63], [6.13, 8.18, 12.81], [4.46, 9.93, 13.28], [6.22, 5.95, 13.79], [4.49, 7.58, 14.48], [6.28, 9.33, 14.96], [4.49, 11.0, 15.53], [6.28, 7.05, 16.09], [4.47, 8.76, 16.66], [6.27, 10.45, 17.2], [4.46, 6.49, 17.75], [6.26, 8.19, 18.33], [4.47, 9.89, 18.9], [6.25, 5.93, 19.46], [4.46, 7.61, 19.99], [6.26, 9.35, 20.58], [4.47, 11.01, 21.18], [0.9, 1.02, 11.63]], "top_of_the_easiest_route_A": [[-0.89, 10.37, 0.0], [-2.68, 6.55, 0.0], [-2.68, 8.78, 1.15], [-0.89, 7.06, 1.56], [-0.89, 7.06, 21.7], [-2.68, 8.78, 22.12], [2.68, 4.71, 0.0], [0.89, 0.9, 0.0], [0.89, 3.13, 1.15], [2.68, 1.4, 1.56], [2.68, 1.4, 21.7], [0.89, 3.13, 22.12], [2.68, 10.37, 0.0], [0.89, 6.55, 0.0], [0.89, 8.78, 1.15], [2.68, 7.06, 1.56], [2.68, 7.06, 21.7], [0.89, 8.78, 22.12], [6.26, 10.37, 0.0], [4.47, 6.55, 0.0], [4.47, 8.78, 1.15], [6.26, 7.06, 1.56], [6.26, 7.06, 21.7], [4.47, 8.78, 22.12], [-2.69, 11.01, 2.08], [-0.9, 9.35, 2.68], [-2.68, 7.6, 3.28], [-0.89, 5.93, 3.82], [-2.69, 9.89, 4.36], [-0.9, 8.2, 4.92], [-2.69, 6.48, 5.52], [-0.88, 10.45, 6.04], [-2.72, 8.76, 6.59], [-0.9, 7.04, 7.14], [-2.7, 10.98, 7.64], [-0.88, 9.27, 8.26], [-2.72, 7.59, 8.72], [-0.99, 6.11, 9.53], [-3.37, 11.43, 9.91], [-2.73, 6.46, 11.8], [-0.85, 11.12, 11.62], [-0.96, 8.08, 12.86], [-2.56, 9.93, 13.3], [-0.96, 5.84, 13.84], [-2.69, 7.56, 14.44], [-0.89, 9.32, 15.01], [-2.66, 11.02, 15.58], [-0.91, 7.02, 16.1], [-2.68, 8.74, 16.68], [-0.88, 10.45, 17.24], [-2.69, 6.46, 17.77], [-0.9, 8.18, 18.34], [-2.68, 9.89, 18.91], [-0.9, 5.92, 19.46], [-2.68, 7.6, 20.0], [-0.9, 9.35, 20.59], [-2.68, 11.01, 21.19], [0.9, 5.36, 2.09], [2.68, 3.7, 2.69], [0.9, 1.95, 3.26], [2.69, 0.27, 3.8], [0.9, 4.22, 4.37], [2.67, 2.53, 4.94], [0.9, 0.84, 5.48], [2.66, 4.78, 6.07], [0.91, 3.1, 6.69], [2.64, 1.41, 7.2], [0.87, 5.38, 7.72], [2.62, 3.8, 8.52], [0.88, 1.86, 8.98], [2.75, 0.2, 9.44], [0.83, 3.41, 10.9], [2.84, 2.3, 10.47], [1.16, 1.02, 11.79], [2.76, 4.69, 11.75], [2.8, 2.53, 12.82], [0.92, 4.14, 13.34], [2.69, 0.22, 13.74], [0.96, 1.91, 14.4], [2.73, 3.66, 15.0], [0.89, 5.34, 15.53], [2.69, 1.36, 16.08], [0.91, 3.08, 16.65], [2.68, 4.79, 17.23], [0.9, 0.82, 17.77], [2.68, 2.52, 18.33], [0.89, 4.23, 18.91], [2.68, 0.26, 19.47], [0.9, 1.95, 20.0], [2.68, 3.69, 20.58], [0.89, 5.35, 21.18], [0.89, 11.01, 2.07], [2.69, 9.36, 2.67], [0.89, 7.61, 3.27], [2.68, 5.92, 3.81], [0.9, 9.9, 4.33], [2.69, 8.2, 4.91], [0.9, 6.49, 5.48], [2.7, 10.46, 6.04], [0.91, 8.77, 6.54], [2.7, 7.04, 7.14], [0.91, 11.0, 7.71], [2.68, 9.33, 8.29], [0.93, 7.65, 8.67], [1.35, 5.66, 10.06], [0.85, 10.06, 10.01], [2.72, 7.97, 10.41], [0.95, 6.33, 12.35], [2.65, 10.3, 11.59], [2.52, 8.2, 12.8], [0.76, 9.92, 13.14], [2.73, 5.91, 13.92], [0.85, 7.61, 14.48], [2.64, 9.32, 14.96], [0.91, 10.98, 15.5], [2.67, 7.06, 16.12], [0.89, 8.74, 16.69], [2.68, 10.43, 17.22], [0.88, 6.47, 17.77], [2.68, 8.18, 18.36], [0.89, 9.88, 18.92], [2.68, 5.92, 19.47], [0.89, 7.6, 20.0], [2.68, 9.35, 20.59], [0.9, 11.01, 21.19], [4.48, 11.01, 2.08], [6.26, 9.36, 2.68], [4.48, 7.61, 3.26], [6.26, 5.93, 3.79], [4.48, 9.9, 4.34], [6.28, 8.19, 4.92], [4.48, 6.5, 5.47], [6.27, 10.42, 6.07], [4.49, 8.79, 6.55], [6.3, 7.1, 7.15], [4.52, 10.96, 7.77], [6.4, 9.37, 8.53], [4.48, 7.7, 8.67], [6.18, 5.85, 9.25], [4.48, 9.85, 10.07], [5.92, 7.85, 10.53], [4.31, 6.7, 12.14], [6.25, 10.46, 11.61], [6.33, 8.14, 12.79], [4.46, 9.8, 13.17], [6.26, 5.98, 13.93], [4.45, 7.64, 14.43], [6.26, 9.28, 14.98], [4.44, 10.95, 15.5], [6.27, 7.06, 16.12], [4.46, 8.74, 16.68], [6.25, 10.43, 17.21], [4.47, 6.48, 17.79], [6.26, 8.19, 18.35], [4.47, 9.88, 18.92], [6.26, 5.92, 19.47], [4.47, 7.6, 20.0], [6.26, 9.35, 20.59], [4.47, 11.01, 21.19], [0.24, 7.94, 10.87], [-2.09, 9.16, 10.67]]}, "notes_on_the_results": {"doubts": ["For Cd in place of Cu, with one Cu vacancy, at the boundary: its highest hop along [1-30] moves 4 atoms at once, by 7.3 Å in all, in a cell only 9.1 Å wide, so its barrier may depend on that width.", "For Cd as an interstitial, or on a site beside an interstitial Cu atom, at the boundary: in this narrow cell it can travel through its periodic image, by a closed row of displaced atoms or by leaving a part of itself behind, which is no lone defect's route. Such forms, and the hops whose proposed paths do so, were set aside. ", "For Cd as an interstitial, or on a site beside an interstitial Cu atom, at the boundary: its highest hop along [001] moves 7 atoms at once, by 12.9 Å in all, in a cell only 9.1 Å wide, so its barrier may depend on that width."]}, "run_times": ["search for forms and paths on the learned potential PET-MAD, 33 runs (107 to 161 atoms): 2 to 5,524 s each on 8 vCPUs (AMD EPYC, AMD EPYC 9755, Intel Xeon).", "search for forms and paths on the learned potential PET-MAD, 5 runs (159 to 161 atoms): 54 to 5,214 s each on 16 vCPUs (AMD EPYC, AMD EPYC 9755, Intel Xeon).", "r²SCAN relaxations of forms, paths and saddles in the DFT code, 45 runs (160 to 161 atoms): 148 to 2,772 s each on 16 vCPUs (AMD EPYC, AMD EPYC 9755, Intel Xeon, Intel Xeon 6975P-C, Intel Xeon Platinum 8259CL, Intel Xeon Platinum 8488C).", "r²SCAN single point, with a search for lower electronic states, in the DFT code, 20 runs (107 to 161 atoms): 32 to 73 s each on one H200.", "PBEsol stresses of the perfect crystal, for its lattice, in the DFT code (1 atoms): 4 s on 16 vCPUs (AMD EPYC).", "PBEsol single point, with a search for lower electronic states, in the DFT code, 5 runs (159 to 161 atoms): 25 to 31 s each on one H200.", "RPBE stresses of the perfect crystal, for its lattice, in the DFT code (1 atoms): 5 s on 16 vCPUs (AMD EPYC).", "RPBE single point, with a search for lower electronic states, in the DFT code, 5 runs (159 to 161 atoms): 25 to 35 s each on one H200.", "r²SCAN relaxations of forms, paths and saddles in the DFT code, 38 runs (107 to 159 atoms): 135 to 1,532 s each on 8 vCPUs (AMD EPYC, Intel Xeon).", "r²SCAN relaxations of forms, paths and saddles in the DFT code, 18 runs (159 to 161 atoms): 9 to 32 s each on one H100.", "force constants on the learned potential PET-MAD, from which DFT's optimiser starts, 13 runs (159 to 161 atoms): 47 to 129 s each on 8 vCPUs (AMD EPYC 9755).", "r²SCAN single point, with a search for lower electronic states, in the DFT code, 11 runs (159 to 161 atoms): 53 to 64 s each on one H100.", "PBEsol single point, with a search for lower electronic states, in the DFT code, 4 runs (159 to 161 atoms): 25 to 28 s each on one H100.", "RPBE single point, with a search for lower electronic states, in the DFT code, 4 runs (159 to 161 atoms): 26 to 28 s each on one H100.", "r²SCAN single point, with a search for lower electronic states, in the DFT code, 2 runs (108 to 160 atoms): 371 to 796 s each on 16 vCPUs (AMD EPYC).", "PBEsol single point, with a search for lower electronic states, in the DFT code (160 atoms): 453 s on 16 vCPUs (AMD EPYC).", "RPBE single point, with a search for lower electronic states, in the DFT code (160 atoms): 482 s on 16 vCPUs (AMD EPYC).", "PBEsol single point, with a search for lower electronic states, in the DFT code, 4 runs (107 to 108 atoms): 311 to 517 s each on 8 vCPUs (AMD EPYC, Intel Xeon).", "RPBE single point, with a search for lower electronic states, in the DFT code, 4 runs (107 to 108 atoms): 339 to 499 s each on 8 vCPUs (AMD EPYC, Intel Xeon)."]}